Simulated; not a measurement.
{"property": "nucleation of a metal on a surface: a small cluster, flat against heaped", "metal": "Rh", "atoms": 5, "substrate": "monolayer 1T-SnS₂", "series": ["Rh clusters on monolayer 1T-SnS₂, by the number of atoms", "Clusters of 5 atoms on monolayer 1T-SnS₂, by the metal", "Clusters of 5 Rh atoms, by the substrate"], "slab": "It's one free-standing layer. Its cell has 48 atoms.", "method": "Plane-wave PAW DFT, with a dipole correction, a 2×2 k-mesh and 0.03 eV of Gaussian smearing, from which the energies are extrapolated to none. r²SCAN+rVV10 (cutoff 450 eV) chose the structures. PBEsol (420 eV) and rev-vdW-DF2 (420 eV) relaxed those again wherever they give a value, with no wider search. Each of these has its own lattice constant. In the DFT code each final energy had a search for lower electronic states with collinear spins, which doesn't try every magnetic order. There is no spin–orbit, zero-point or thermal term, and no vibrations were calculated. The free atom is in each method's lowest state, which needn't be the real atom's.", "search": "The learned potentials PET-MAD-S v1.6.0 and PET-OMat-S v1.0.0 (with D3) and a third one relaxed 490 random, grown and altered starts, and any that split or came within 4.3 Å of its periodic image was dropped. r²SCAN+rVV10 at 450 eV on a 1×1 k-mesh shifted off Γ began to relax 21 of their low structures, and went on with 10, of which 5 had the full settings. A potential also chose some of the relaxations' steps, but every structure here ends on DFT's own forces (at most 0.06 eV/Å, or 0.08 in the other relaxed methods).", "definitions": "A cluster is heaped if an atom sits on top of others, or stands over 1.2 Å above one and clearly further from the slab, so an upright one counts. Any other is called flat, and can be tilted, puckered or even three-dimensional. Either may be a saddle. One under which a bond of the slab has parted counts apart, as reacted. Reactions, alloying and defects weren't searched for. But for their difference, the energies are of the lower of flat and heaped, and a positive binding is a gain.", "known_errors": "This method missed our own marks against measurements. In r²SCAN+rVV10, dimers' binding on metals had a median error of 47% (0.09 eV; always guessing the measured median gives 34%), too strong in 6 of 14, with the right sign in 10 of 11 changes over 0.1 eV. Lone atoms' binding, nearly all on metals, had a median error of 26% (0.53 eV; always guessing the measured median gives 15%), too strong in 21 of 26, with the right sign in 48 of 62 changes over 0.1 eV. Whether the flat cluster of six is the lower gave the observed wetting in 50 of 59 pairs, and wrongly said 'wets' in 9 and 'does not wet' in 0, while guessing that metals alone are wetted gets 50. No nitride, silica or passivated face was among these. A search of twice the effort from another seed, on 25 random pairs of this sort, ended over 0.1 eV lower for 8 of 129 structures and as much higher for 1 (by at most 1.2 eV, or 11% of that one's binding against free atoms). It found 6 forms that the first hadn't, and missed 3. With a denser mesh (and a metal one layer thicker) or a wider sheet, the binding per atom of 12 clusters of four against free atoms moved by at most 0.09 eV (2%). Heaped less flat moved by at most 0.11 eV (10% of its mean size), but for one case whose new search missed the lowest heap, by 2.0 eV.", "doubts": ["Some of these results are doubtful; see the notes after them."], "note": "Its flat form's atoms differ in height by 1.2 Å, so that form isn't a level layer.", "changes_of_form": ["In PBEsol the flat cluster reacted with the surface.", "In rev-vdW-DF2 the flat cluster reacted with the surface."], "structures_in_r²SCAN+rVV10": {"surface_cell_ang": [[14.62, 0.0], [7.31, 12.66]], "flat": {"shape": "three-dimensional", "raised_atoms": 0, "distances_between_neighbours_ang": [2.55, 2.6, 2.67, 2.74, 2.84, 2.86, 3.01], "each_atom's_nearest_in_the_slab_ang": ["S 2.22, S 2.36", "S 2.18, S 2.34, S 2.36", "S 2.26, S 2.29, S 2.35, Sn 2.51", "S 2.23, S 2.42", "S 2.24, S 2.26, S 2.45"], "heights_over_the_clean_slab's_highest_atom_but_H_ang": [1.36, 1.06, 0.2, 1.4, 1.17], "largest_move_of_a_slab_atom_but_H_ang": 0.84, "bader_charge_e": 0.83, "atoms'_Hirshfeld_moments_muB": [0.5, 0.2, 0.1, 0.4, -0.3], "moment_of_the_cell_muB": 1.0, "highest_filled_and_lowest_empty_level_on_the_mesh_from_the_vacuum_eV": [-4.94, -4.76], "binding_within_the_cluster_lifted_off_and_frozen_eV": 9.97, "binding_of_that_frozen_cluster_to_the_slab_eV": 10.69, "distance_to_its_periodic_image_ang": 9.6, "atoms_from_its_middle_ang": ["Rh 0.81 0.56 0.32", "Rh -0.54 -1.71 0.02", "Rh -0.69 2.34 -0.84", "Rh -2.05 0.55 0.36", "Rh 2.47 -1.74 0.13"], "nearest_slab_atoms_ang": ["S -0.63 0.03 -1.28", "S 1.09 -2.74 -1.32", "S 1.16 3.64 -0.79", "S 2.69 0.18 -1.05", "S -2.58 3.63 -0.90", "S -2.29 -2.77 -1.17", "S -4.05 0.40 -0.98", "S 4.48 -2.67 -0.90", "Sn -0.66 2.54 -3.34"]}, "heaped": {"shape": "three-dimensional", "raised_atoms": 1, "distances_between_neighbours_ang": [2.59, 2.64, 2.67, 2.68, 2.68, 2.69, 2.82, 3.03], "each_atom's_nearest_in_the_slab_ang": ["S 2.16, S 2.33, S 2.41", "S 2.23, S 2.30, S 2.33, Sn 2.51", "S 2.14, S 2.34", "S 2.22, S 2.28, S 2.34, Sn 2.51", "S 2.72"], "heights_over_the_clean_slab's_highest_atom_but_H_ang": [1.27, 0.17, 1.39, 0.14, 2.33], "largest_move_of_a_slab_atom_but_H_ang": 0.89, "bader_charge_e": 0.61, "atoms'_Hirshfeld_moments_muB": [0.1, 0.0, -0.2, 0.1, 1.0], "moment_of_the_cell_muB": 1.0, "highest_filled_and_lowest_empty_level_on_the_mesh_from_the_vacuum_eV": [-5.05, -4.81], "binding_within_the_cluster_lifted_off_and_frozen_eV": 11.12, "binding_of_that_frozen_cluster_to_the_slab_eV": 10.83, "distance_to_its_periodic_image_ang": 11.2, "atoms_from_its_middle_ang": ["Rh -1.88 0.62 0.21", "Rh 1.65 -0.86 -0.89", "Rh -0.53 -1.85 0.33", "Rh 0.19 1.79 -0.92", "Rh 0.56 0.31 1.27"], "nearest_slab_atoms_ang": ["S -0.49 -0.31 -1.16", "S 2.00 3.18 -0.89", "S 3.76 0.04 -0.89", "S -3.60 -0.04 -1.21", "S 1.73 -3.19 -0.90", "S -1.90 2.82 -0.78", "S -1.75 -3.16 -1.18", "Sn 1.86 -1.08 -3.38", "Sn 0.06 2.08 -3.41"]}, "reacted": {"shape": "planar", "distances_between_neighbours_ang": [2.6, 2.68, 2.86, 2.97, 2.98, 3.29], "each_atom's_nearest_in_the_slab_ang": ["S 2.23, S 2.28, S 2.37, Sn 2.55", "S 2.28, S 2.30, S 2.37, Sn 2.52", "S 2.25, S 2.29, Sn 2.46", "S 2.24, S 2.24, S 2.32, Sn 2.46", "S 2.23, S 2.25, S 2.33, Sn 2.52"], "heights_over_the_clean_slab's_highest_atom_but_H_ang": [0.32, 0.12, -0.14, 0.14, 0.19], "slab_bonds_parted": {"S–Sn": 5}, "largest_move_of_a_slab_atom_but_H_ang": 1.43, "bader_charge_e": 0.49, "atoms'_Hirshfeld_moments_muB": [0.0, 0.3, 0.0, 0.0, 0.1], "moment_of_the_cell_muB": 1.0, "highest_filled_and_lowest_empty_level_on_the_mesh_from_the_vacuum_eV": [-5.35, -5.14], "distance_to_its_periodic_image_ang": 9.3, "atoms_from_its_middle_ang": ["Rh -1.24 -0.58 0.20", "Rh 0.66 1.69 0.00", "Rh 0.66 -2.40 -0.27", "Rh -2.62 1.92 0.01", "Rh 2.53 -0.63 0.07"], "nearest_slab_atoms_ang": ["S 0.72 -0.19 1.29", "S -3.43 -0.15 0.33", "S -0.91 3.37 0.13", "S 4.62 0.19 -0.08", "S -1.43 -2.93 0.39", "S 2.82 -2.93 0.26", "S -4.60 3.11 -0.03", "S 2.59 3.06 -0.08", "Sn 0.77 -4.44 -1.63", "Sn -2.84 2.09 -2.44", "Sn 0.81 2.09 -2.48", "Sn 2.53 -1.00 -2.43", "Sn -0.92 -1.09 -2.28"]}}, "lone_adatom": {"binding_against_the_free_atom_eV": {"r²SCAN+rVV10": 4.64, "PBEsol": 5.71, "rev-vdW-DF2": 5.16}, "in_r²SCAN+rVV10": {"each_atom's_nearest_in_the_slab_ang": ["S 2.28, S 2.28, S 2.29, Sn 2.45"], "heights_over_the_clean_slab's_highest_atom_but_H_ang": [0.17], "largest_move_of_a_slab_atom_but_H_ang": 0.81, "bader_charge_e": 0.16, "atoms'_Hirshfeld_moments_muB": [0.6], "moment_of_the_cell_muB": 1.0, "highest_filled_and_lowest_empty_level_on_the_mesh_from_the_vacuum_eV": [-5.86, -5.25]}}, "free_atom's_unpaired_electrons": {"r²SCAN+rVV10": 3.0, "PBEsol": 3.0, "rev-vdW-DF2": 3.0, "HSE06+D3(BJ)": 3.0}, "bulk_metal_cohesive_energy_eV": {"r²SCAN+rVV10": 5.79, "PBEsol": 6.68, "rev-vdW-DF2": 6.11}, "clean_slab_in_r²SCAN+rVV10": {"band_edges_from_the_vacuum_on_a_3x3_mesh_through_Gamma_eV": [-7.12, -5.16]}, "other_runs": "Those of the lone adatom, the clean slab and the other references are in this pair's record of two atoms, and each smaller cluster's in its own.", "notes_on_the_results": {"doubts": ["With 5 Rh, a flat structure that was about 1.7 eV lower on the rough settings didn't keep that form as it was relaxed further. So the flat one that is left lies high, and the energies that would rest on it are left out.", "With 2, 3, 4 and 5 Rh a reacted structure lies lower in r²SCAN+rVV10, so the intact ones that the energies use are only metastable."]}, "run_times": ["relaxations with a learned potential, and not DFT, 5 runs (53 atoms): 1 to 30 s each on one shared H100.", "search for a cluster's structures on the learned potential PET-MAD-S v1.6.0 (53 atoms): 371 s on 8 vCPUs (AMD EPYC).", "search for a cluster's structures on the learned potential PET-OMat-S v1.0.0 (53 atoms): 283 s on 8 vCPUs (AMD EPYC).", "r²SCAN+rVV10 points of a first look at a cluster, in the DFT code, 9 runs (53 atoms): 159 to 517 s each on 8 vCPUs (AMD EPYC, AMD EPYC 9755, Intel Xeon).", "r²SCAN+rVV10 points of a first look at a cluster (first steps chosen on PET-MAD-S v1.6.0, corrected to them), in the DFT code, 5 runs (53 atoms): 141 to 319 s each on 8 vCPUs (AMD EPYC, AMD EPYC 9755, Intel Xeon).", "r²SCAN+rVV10 points of a first look at a cluster (first steps chosen on PET-OMat-S v1.0.0, corrected to them), in the DFT code, 7 runs (53 atoms): 128 to 497 s each on 8 vCPUs (AMD EPYC, AMD EPYC 9755, Intel Xeon).", "r²SCAN+rVV10 points that relax a cluster, in the DFT code, 5 runs (53 atoms): 163 to 1,229 s each on 8 vCPUs (AMD EPYC, AMD EPYC 9755, Intel Xeon).", "r²SCAN+rVV10 points that relax a cluster (first steps chosen on PET-OMat-S v1.0.0, corrected to them), in the DFT code, 3 runs (53 atoms): 59 to 220 s each on 8 vCPUs (AMD EPYC 9755, Intel Xeon).", "r²SCAN+rVV10 points that relax a cluster (first steps chosen on PET-MAD-S v1.6.0, corrected to them), in the DFT code, 2 runs (53 atoms): 244 to 294 s each on 8 vCPUs (AMD EPYC 9755).", "r²SCAN+rVV10 points that relax a cluster, with the search for lower states (first steps chosen on PET-OMat-S v1.0.0, corrected to them), in the DFT code, 3 runs (53 atoms): 452 to 1,685 s each on 16 vCPUs (Intel Xeon).", "r²SCAN+rVV10 points that relax a cluster, with the search for lower states (first steps chosen on PET-MAD-S v1.6.0, corrected to them), in the DFT code (53 atoms): 363 s on 16 vCPUs (AMD EPYC).", "r²SCAN+rVV10 points that relax a cluster, with the search for lower states, in the DFT code (53 atoms): 1,206 s on 16 vCPUs (Intel Xeon).", "PBEsol points that relax a cluster, with the search for lower states, in the DFT code (53 atoms): 1,173 s on 16 vCPUs (Intel Xeon).", "rev-vdW-DF2 points that relax a cluster, with the search for lower states, in the DFT code (53 atoms): 802 s on 16 vCPUs (AMD EPYC).", "r²SCAN+rVV10 single points of a cluster lifted off its slab, with the search for lower states, in the DFT code, 2 runs (5 atoms): 368 to 860 s each on 8 vCPUs (Intel Xeon).", "PBEsol points that relax a cluster, with the search for lower states (first steps chosen on PET-OMat-S v1.0.0, corrected to them), in the DFT code (53 atoms): 198 s on 16 vCPUs (AMD EPYC).", "rev-vdW-DF2 points that relax a cluster, with the search for lower states (first steps chosen on PET-OMat-S v1.0.0, corrected to them), in the DFT code (53 atoms): 730 s on 16 vCPUs (Intel Xeon)."]}